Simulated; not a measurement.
{"series": "Wet etching by water, helped by H₂SO₄, with 3 further water molecules: Si–NH₂, with NH₂ or NHSiH₃ on the centre", "what_changes": "the number of NHSiH₃ groups on the centre", "about": "These values are gathered from the members' own records, and the series may have further members that aren't given here. A pair of members is compared in the methods that have both. The methods disagree on it if two put it in opposite orders, each by more than any stated margin, and it's otherwise too close to tell if one is within that margin. Signs are counted likewise. A percentage is null where the mean size is within the margin. Agreement between methods doesn't show that they're right.", "quantities": [{"quantity": "the free-energy barrier at 25 °C, in kJ/mol, as the largest rise from the separate reactants, their complex or an intermediate", "methods_and_checks": ["Each cluster is a free molecule, whose name gives the bond that breaks after a dash, or as atoms 1 and 2 of its SMILES, and one step's rate isn't a film's etch rate. The functionals' values are def2-TZVPD single points by PySCF 2.15.1, in SMD water unless another continuum is named, on B3LYP-D4's structures, which a learned potential proposed, and with B3LYP-D4's vibrations. Any CCSD(T) is Psi4 1.11's DLPNO, with MP2's correction to the basis limit and ωB97M-V's solvation. The separate reactants are the cluster alone, and the etchant with its waters, each at 1 mol/L but for water, which is pure. Every method's barrier is along the path whose top is the lowest found by ωB97M-V, though it may start from a minimum beside that path, and every method's highest free energy is on that same path, which needn't be the lowest by the other methods. These calculations missed their check against measurements. ωB97M-V's barriers are 13 kJ/mol (17%) off on average for molecules in water, and order 49 of 53 clearly different pairs rightly, but its differences are about as far off as the measured ones are large. Against films' etch rates it's 27 kJ/mol (30%) off for Si, Ge and their compounds, and 44 (54%) too low for metals' oxides. It orders only 24 of 35 clear pairs of films rightly, and wrongly makes nitride faster than silica in dilute HF, and Ge slower than Si in H₂O₂.", "Water's own path also runs in such a bath, so a barrier above water's doesn't mean that this etchant slows the step.", "The etchant's parts start together, and the cost of bringing them together from a dilute bath is left out."], "members": [{"member": "Si(NH₂)₃–NH₂", "note": "Associative. Its zero leaves out the coming together of HSO₄⁻ and H₃O⁺ from a dilute bath, whose free energy is +13 kJ/mol by ωB97M-V at 1 mol/L, from three waters round each.", "ωB97M-V": 47.3, "PBE0-D3(BJ)": 45.7, "r²SCAN-D4": 45.6, "LC-ωPBE-D3(BJ)": 51.2, "ωB97M-V in C-PCM": 42.0}, {"member": "Si(NHSiH₃)₃–NH₂", "note": "Associative. Its zero leaves out the coming together of HSO₄⁻ and H₃O⁺ from a dilute bath, whose free energy is +13 kJ/mol by ωB97M-V at 1 mol/L, from three waters round each.", "ωB97M-V": 34.7, "PBE0-D3(BJ)": 42.6, "r²SCAN-D4": 37.3, "LC-ωPBE-D3(BJ)": 37.9, "ωB97M-V in C-PCM": 40.8}], "agreement": {"margin": 4.0, "all methods": {"on_each_member's_sign": {"agree": 2, "disagree": 0}, "on_each_pair's_order": {"agree": 0, "disagree": 0, "too_close_to_tell": 1}}, "PBE0-D3(BJ) against ωB97M-V": {"on_each_member's_sign": {"agree": 2, "disagree": 0}, "on_each_pair's_order": {"agree": 0, "disagree": 0, "too_close_to_tell": 1}, "mean_difference": 3.15, "mean_absolute_difference_as_percent_of_the_mean_size": 11.6, "mean_absolute_difference_in_changes_between_members_as_percent_of_their_mean_size": 75.4}, "r²SCAN-D4 against ωB97M-V": {"on_each_member's_sign": {"agree": 2, "disagree": 0}, "on_each_pair's_order": {"agree": 1, "disagree": 0}, "mean_difference": 0.45, "mean_absolute_difference_as_percent_of_the_mean_size": 5.2, "mean_absolute_difference_in_changes_between_members_as_percent_of_their_mean_size": 34.1}, "LC-ωPBE-D3(BJ) against ωB97M-V": {"on_each_member's_sign": {"agree": 2, "disagree": 0}, "on_each_pair's_order": {"agree": 1, "disagree": 0}, "mean_difference": 3.55, "mean_absolute_difference_as_percent_of_the_mean_size": 8.7, "mean_absolute_difference_in_changes_between_members_as_percent_of_their_mean_size": 5.6}, "ωB97M-V in C-PCM against ωB97M-V": {"on_each_member's_sign": {"agree": 2, "disagree": 0}, "on_each_pair's_order": {"agree": 0, "disagree": 0, "too_close_to_tell": 1}, "mean_difference": 0.4, "mean_absolute_difference_as_percent_of_the_mean_size": 13.9, "mean_absolute_difference_in_changes_between_members_as_percent_of_their_mean_size": 90.5}}}, {"quantity": "the path's highest free energy above the separate reactants at 25 °C, in kJ/mol", "methods_and_checks": ["Each cluster is a free molecule, whose name gives the bond that breaks after a dash, or as atoms 1 and 2 of its SMILES, and one step's rate isn't a film's etch rate. The functionals' values are def2-TZVPD single points by PySCF 2.15.1, in SMD water unless another continuum is named, on B3LYP-D4's structures, which a learned potential proposed, and with B3LYP-D4's vibrations. Any CCSD(T) is Psi4 1.11's DLPNO, with MP2's correction to the basis limit and ωB97M-V's solvation. The separate reactants are the cluster alone, and the etchant with its waters, each at 1 mol/L but for water, which is pure. Every method's barrier is along the path whose top is the lowest found by ωB97M-V, though it may start from a minimum beside that path, and every method's highest free energy is on that same path, which needn't be the lowest by the other methods. These calculations missed their check against measurements. ωB97M-V's barriers are 13 kJ/mol (17%) off on average for molecules in water, and order 49 of 53 clearly different pairs rightly, but its differences are about as far off as the measured ones are large. Against films' etch rates it's 27 kJ/mol (30%) off for Si, Ge and their compounds, and 44 (54%) too low for metals' oxides. It orders only 24 of 35 clear pairs of films rightly, and wrongly makes nitride faster than silica in dilute HF, and Ge slower than Si in H₂O₂.", "Water's own path also runs in such a bath, so a barrier above water's doesn't mean that this etchant slows the step.", "The etchant's parts start together, and the cost of bringing them together from a dilute bath is left out."], "members": [{"member": "Si(NH₂)₃–NH₂", "ωB97M-V": -36.2, "PBE0-D3(BJ)": -37.3, "r²SCAN-D4": -35.4, "LC-ωPBE-D3(BJ)": -41.3, "ωB97M-V in C-PCM": -34.4}, {"member": "Si(NHSiH₃)₃–NH₂", "ωB97M-V": 9.6, "PBE0-D3(BJ)": 14.9, "r²SCAN-D4": 12.4, "LC-ωPBE-D3(BJ)": 10.5, "ωB97M-V in C-PCM": 8.7}], "agreement": {"margin": 4.0, "all methods": {"on_each_member's_sign": {"agree": 2, "disagree": 0}, "on_each_pair's_order": {"agree": 1, "disagree": 0}}, "PBE0-D3(BJ) against ωB97M-V": {"on_each_member's_sign": {"agree": 2, "disagree": 0}, "on_each_pair's_order": {"agree": 1, "disagree": 0}, "mean_difference": 2.1, "mean_absolute_difference_as_percent_of_the_mean_size": 14.0, "mean_absolute_difference_in_changes_between_members_as_percent_of_their_mean_size": 14.0}, "r²SCAN-D4 against ωB97M-V": {"on_each_member's_sign": {"agree": 2, "disagree": 0}, "on_each_pair's_order": {"agree": 1, "disagree": 0}, "mean_difference": 1.8, "mean_absolute_difference_as_percent_of_the_mean_size": 7.9, "mean_absolute_difference_in_changes_between_members_as_percent_of_their_mean_size": 4.4}, "LC-ωPBE-D3(BJ) against ωB97M-V": {"on_each_member's_sign": {"agree": 2, "disagree": 0}, "on_each_pair's_order": {"agree": 1, "disagree": 0}, "mean_difference": -2.1, "mean_absolute_difference_as_percent_of_the_mean_size": 13.1, "mean_absolute_difference_in_changes_between_members_as_percent_of_their_mean_size": 13.1}, "ωB97M-V in C-PCM against ωB97M-V": {"on_each_member's_sign": {"agree": 2, "disagree": 0}, "on_each_pair's_order": {"agree": 1, "disagree": 0}, "mean_difference": 0.45, "mean_absolute_difference_as_percent_of_the_mean_size": 5.9, "mean_absolute_difference_in_changes_between_members_as_percent_of_their_mean_size": 5.9}}}]}